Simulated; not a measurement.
{"formula": "Sc10RuZn3", "space_group": "P6_3/mmc", "property": "Bader charges", "method": {"name": "r²SCAN, with Bader's analysis of the density", "program": "our DFT code", "known_error": "In our tests on over 100 crystals, our DFT code's and VASP's mean charges of an element differed by 0.01 e in the median, and by about 0.3 e at most, in perchlorates, where our DFT code's match a calculation with all the electrons."}, "notes": ["A Bader charge is not an oxidation state: in a salt it's usually smaller, and in an alloy it also counts how the atoms share the space.", "Our own script averages the atoms' charges, and gives any maximum of the density on a bond between two like atoms of a non-metal or metalloid to those atoms.", "Electrons between the atoms, as in an electride, count as an atom's unless the density has a maximum there."], "caution": "Some of these results are doubtful; see the notes after them.", "values": {"mean_charges_e": {"Sc": null, "Ru": -3.36, "Zn": -2.01}, "mean_basin_volumes_Å3": {"Sc": 15.7, "Ru": 35.6, "Zn": 30.2}, "electrons_outside_the_atoms_per_formula_unit": null}, "structure": {"cell": {"a": 8.762, "c": 8.889}, "sites": [["Sc", "2a", 0, 0, 0], ["Sc", "6h", 0.5414, 0.0828, 0.25], ["Sc", "12k", 0.2072, 0.4144, 0.0579], ["Ru", "2c", "1/3", "2/3", 0.25], ["Zn", "6h", 0.8875, 0.775, 0.25]], "relaxed_in": "r²SCAN", "starting_structure": "a guess, made by putting other elements into another crystal's structure, and relaxing or resizing it with learned potentials"}, "ground_state": {"method": "r²SCAN", "program": "our DFT code", "energy_above_hull_meV_per_atom": 3, "magnetic_order": "ferromagnetic", "kind_of_order_is_decided_in_this_method": false}, "notes_on_the_results": {"notes": ["The density has maxima away from the nuclei, whose 1.35 electrons per formula unit belong to no atom.", "Some are so faint that a small change of the density could remove them. Sc has +1.07 e with them and about +0.94 without, so its charge is not settled.", "The basins leave out 4% of the cell, where the density is under 0.001 electrons per bohr³ or belongs to no atom.", "The remaining notes are on the crystal's structure and ground state.", "The magnetic order is undecided, since the lowest states are too close to rank with confidence. DFT often gives a metal weak moments that the real one lacks, so this one's may not be real."]}, "run_times": {"this_property": ["Our DFT code, r²SCAN single point with Bader charges (28 atoms, 6×6×6 k-mesh, spin-polarised): 1.7 min on 16 vCPUs (AMD EPYC)."]}}